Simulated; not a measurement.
{"property": "wetting of a surface by a metal: the energies of its first pseudomorphic layers", "metal": "Ti", "substrate": "Mo(100)", "series": ["Whole layers on Mo(100), by the metal", "Whole layers of Ti, by the substrate"], "slab": "The slab was cut from the bulk crystal, and its lowest 2 atoms are held. Its cell has 10 atoms.", "method": "Plane-wave PAW DFT, with a dipole correction, a 15×15 k-mesh and 0.15 eV of Gaussian smearing, from which the energies are extrapolated to none. r²SCAN+rVV10 (cutoff 450 eV) chose the structures. PBEsol (420 eV), rev-vdW-DF2 (420 eV) and RPBE (420 eV) relaxed those again wherever they give a value, with no wider search. Each of these has its own lattice constant. In the DFT code each final energy had a search for lower electronic states with collinear spins, which doesn't try every magnetic order. There is no spin–orbit, zero-point or thermal term, and no vibrations were calculated. The free atom is in each method's lowest state, which needn't be the real atom's.", "search": "Each layer has one atom in the face's smallest cell. It was relaxed from each deep hollow of the best stack so far. Each method then relaxed the best again from a shifted start with no symmetry, while the other places may be saddles. The buried layer began as the first, with its atom and the substrate's top one swapped. The face's smallest cell allows nothing with a longer period, such as a slightly denser or looser layer, a dislocation, a ripple, or an alloy or antiferromagnetic order within a layer, any of which could lie lower. The clean face is unreconstructed too, which favours wetting where the real one reconstructs.", "definitions": "A layer's energy is the best stack's with it less the best without it, for each atom, over the unstrained bulk metal. If the first is negative, a whole layer is lower than large islands on this bare surface, so the metal wets it in equilibrium. If it's positive, this pseudomorphic layer alone doesn't wet.", "known_errors": "This method missed our own mark against measurements. In r²SCAN+rVV10 the first layer's sign gave the observed growth in 29 of 35 pairs, and wrongly said 'wets' in 1 and 'does not wet' in 5, while guessing that metals alone are wetted gets 29. Most of the latter misses are cobalt's. Real growth needn't be in equilibrium, and no nitride or carbide was among those pairs. On twelve of their own faces, metals' layers, which should be zero, were within 0.04 eV of it (about 1% of their cohesive energies). The smallest cell can hold a layer that isn't stable. Growing a stack layer by layer can miss a lower one. ", "doubts": ["Some of these results are doubtful; see the notes after them."], "layers'_energies_over_the_bulk_metal_eV": {"layer 1": {"r²SCAN+rVV10": -1.32, "PBEsol": -1.26, "rev-vdW-DF2": -1.21, "RPBE": -1.13}, "layer 2": {"r²SCAN+rVV10": -0.01, "PBEsol": -0.02, "rev-vdW-DF2": -0.03, "RPBE": 0.0}, "layer 3": {"r²SCAN+rVV10": 0.1, "PBEsol": 0.14, "rev-vdW-DF2": 0.13, "RPBE": 0.13}}, "agreement_on_the_sign": {"layer 1": "all 4 methods agree", "layer 2": "too close to tell, as a value is within 0.04 eV of zero", "layer 3": "all 4 methods agree"}, "first_layer's_change_of_the_surface_energy_J_per_m2": {"r²SCAN+rVV10": -2.14, "PBEsol": -2.07, "rev-vdW-DF2": -1.95, "RPBE": -1.8}, "first_layer's_binding_against_free_atoms_eV": {"r²SCAN+rVV10": 6.19, "PBEsol": 7.09, "rev-vdW-DF2": 6.59, "RPBE": 5.95}, "first_layer_buried_under_the_substrate's_top_layer_over_lying_on_it_eV": {"r²SCAN+rVV10": 0.97, "PBEsol": 1.04, "rev-vdW-DF2": 0.97, "RPBE": 0.95}, "free_atom's_unpaired_electrons": {"r²SCAN+rVV10": 4.0, "PBEsol": 4.0, "rev-vdW-DF2": 3.5, "RPBE": 3.7}, "bulk_metal_cohesive_energy_eV": {"r²SCAN+rVV10": 4.87, "PBEsol": 5.82, "rev-vdW-DF2": 5.38, "RPBE": 4.81}, "in_r²SCAN+rVV10": {"surface_cell_ang": [[3.143, 0.0], [0.0, 3.143]], "bulk_metal": "hcp, with a = 2.928 Å and c = 4.625 Å", "principal_strains_of_the_layers_percent": {"against bcc (100) at the same volume per atom": [-3.3, -3.3]}, "clean_slab": {"work_function_eV": 3.92}, "with 1 layer": {"neighbours_beneath_from_the_first_layer_up": ["4 Mo at 2.67 Å and 1 Mo at 3.02 Å, and straight above Mo at a depth of 3.02 Å"], "bader_charges_from_the_first_layer_up_e": [0.86], "Hirshfeld_moments_from_the_first_layer_up_muB": [-0.21], "top_layer's_d_band_centre_within_-10_to_8_eV_of_the_Fermi_level_eV": 0.88, "work_function_eV": 3.53, "atoms_ang": ["Mo 0.000 0.000 2.000", "Mo 1.572 1.572 3.572", "Mo 0.000 0.000 5.135", "Mo 1.571 1.571 6.693", "Mo 0.000 0.000 8.288", "Mo 1.571 1.571 9.838", "Mo -0.001 -0.001 11.438", "Mo 1.571 1.571 12.966", "Mo -0.001 -0.001 14.591", "Mo 1.572 1.572 16.133", "Ti 3.146 3.146 17.612"]}, "with 2 layers": {"neighbours_beneath_from_the_first_layer_up": ["4 Mo at 2.74 Å and 1 Mo at 3.11 Å, and straight above Mo at a depth of 3.11 Å", "4 Ti at 2.76 Å, and straight above Mo at a depth of 3.23 Å"], "bader_charges_from_the_first_layer_up_e": [0.73, -0.07], "Hirshfeld_moments_from_the_first_layer_up_muB": [-0.02, 0.06], "top_layer's_d_band_centre_within_-10_to_8_eV_of_the_Fermi_level_eV": 1.16, "work_function_eV": 3.27, "atoms_ang": ["Mo 0.000 0.000 2.000", "Mo 1.572 1.572 3.572", "Mo 0.000 0.000 5.134", "Mo 1.572 1.572 6.695", "Mo 0.000 0.000 8.286", "Mo 1.571 1.571 9.837", "Mo 0.000 0.000 11.438", "Mo 1.571 1.571 12.974", "Mo -0.001 -0.001 14.588", "Mo 1.570 1.570 16.103", "Ti 3.142 3.142 17.702", "Ti 4.713 4.713 19.338"]}, "with 3 layers": {"neighbours_beneath_from_the_first_layer_up": ["4 Mo at 2.72 Å and 1 Mo at 3.09 Å, and straight above Mo at a depth of 3.09 Å", "4 Ti at 2.88 Å, and straight above Mo at a depth of 3.41 Å", "4 Ti at 2.75 Å, and straight above Ti at a depth of 3.46 Å"], "Hirshfeld_moments_from_the_first_layer_up_muB": [-0.71, -0.73, 0.14], "top_layer's_d_band_centre_within_-10_to_8_eV_of_the_Fermi_level_eV": 1.14, "work_function_eV": 3.44, "atoms_ang": ["Mo 0.000 0.000 2.000", "Mo 1.572 1.572 3.572", "Mo 0.000 0.000 5.136", "Mo 1.572 1.572 6.696", "Mo 0.000 0.000 8.290", "Mo 1.572 1.572 9.839", "Mo 0.000 0.000 11.440", "Mo 1.572 1.572 12.976", "Mo 0.000 0.000 14.592", "Mo 1.573 1.573 16.114", "Ti 3.146 3.146 17.685", "Ti 4.719 4.719 19.521", "Ti 6.291 6.291 21.146"]}, "with the buried layer": {"top_atoms_ang": ["Mo 1.573 1.573 13.008", "Mo 0.001 0.001 14.530", "Ti 1.573 1.573 16.144", "Mo 3.144 3.144 17.631"]}}, "notes_on_the_results": {"doubts": ["The clean slab is magnetic in r²SCAN+rVV10, which may be an artefact, and the energies there include whatever of that magnetism the metal quenches."]}, "run_times": ["r²SCAN+rVV10 relaxation of a bulk metal in the DFT code, 2 runs (1 to 2 atoms): 9 to 12 s each on 8 vCPUs (AMD EPYC).", "r²SCAN+rVV10 relaxation of a clean slab (10 atoms): 305 s on 16 vCPUs (AMD EPYC).", "r²SCAN+rVV10 relaxation of whole layers, with the search for lower states, in the DFT code, 4 runs (11 to 13 atoms): 275 to 436 s each on 8 vCPUs (AMD EPYC).", "r²SCAN+rVV10 relaxation of whole layers from a shifted start, with no symmetry, in the DFT code, 8 runs (11 to 13 atoms): 185 to 610 s each on 8 vCPUs (AMD EPYC).", "PBEsol relaxation of a bulk metal in the DFT code, 2 runs (1 to 2 atoms): 7 to 9 s each on 8 vCPUs (AMD EPYC).", "PBEsol relaxation of a clean slab (10 atoms): 18 s on 16 vCPUs (AMD EPYC).", "PBEsol relaxation of whole layers, with the search for lower states, in the DFT code, 4 runs (11 to 13 atoms): 106 to 140 s each on 8 vCPUs (AMD EPYC).", "PBEsol relaxation of whole layers from a shifted start, with no symmetry, in the DFT code, 4 runs (11 to 13 atoms): 53 to 189 s each on 8 vCPUs (AMD EPYC).", "rev-vdW-DF2 relaxation of a bulk metal in the DFT code, 2 runs (1 to 2 atoms): 7 to 9 s each on 8 vCPUs (AMD EPYC).", "rev-vdW-DF2 relaxation of a clean slab (10 atoms): 24 s on 16 vCPUs (AMD EPYC).", "rev-vdW-DF2 relaxation of whole layers, with the search for lower states, in the DFT code, 4 runs (11 to 13 atoms): 104 to 176 s each on 8 vCPUs (AMD EPYC).", "rev-vdW-DF2 relaxation of whole layers from a shifted start, with no symmetry, in the DFT code, 4 runs (11 to 13 atoms): 53 to 250 s each on 8 vCPUs (AMD EPYC).", "RPBE relaxation of a bulk metal in the DFT code, 2 runs (1 to 2 atoms): 7 to 9 s each on 8 vCPUs (AMD EPYC).", "RPBE relaxation of a clean slab (10 atoms): 20 s on 16 vCPUs (AMD EPYC).", "RPBE relaxation of whole layers, with the search for lower states, in the DFT code, 4 runs (11 to 13 atoms): 120 to 305 s each on 8 vCPUs (AMD EPYC).", "RPBE relaxation of whole layers from a shifted start, with no symmetry, in the DFT code, 4 runs (11 to 13 atoms): 58 to 108 s each on 8 vCPUs (AMD EPYC).", "r²SCAN+rVV10 single point of a clean slab, with the search for lower states, in the DFT code (10 atoms): 146 s on 16 vCPUs (AMD EPYC).", "r²SCAN+rVV10 states of a free atom in the DFT code (1 atoms): 146 s on 8 vCPUs (AMD EPYC).", "PBEsol single point of a clean slab, with the search for lower states, in the DFT code (10 atoms): 52 s on 16 vCPUs (AMD EPYC).", "PBEsol states of a free atom in the DFT code (1 atoms): 24 s on 8 vCPUs (AMD EPYC).", "rev-vdW-DF2 single point of a clean slab, with the search for lower states, in the DFT code (10 atoms): 54 s on 16 vCPUs (AMD EPYC).", "rev-vdW-DF2 states of a free atom in the DFT code (1 atoms): 72 s on 8 vCPUs (AMD EPYC).", "RPBE single point of a clean slab, with the search for lower states, in the DFT code (10 atoms): 62 s on 16 vCPUs (AMD EPYC).", "RPBE states of a free atom in the DFT code (1 atoms): 65 s on 8 vCPUs (AMD EPYC)."]}